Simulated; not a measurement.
{"formula": "MgZn2TeO6", "space_group": "C2/c", "property": "a calculation that gave no result", "of": {"calculation": "a search for hops corrected by DFT", "settings": {"ion": "Mg", "by": "interstitial", "directions": 1}}, "method": {"name": "a search for hops corrected by DFT, for the crystal as relaxed in r²SCAN", "program": "UPET 0.3.1, and the DFT code"}, "notes": ["The remaining notes are on the crystal's structure and ground state.", "The gap in r²SCAN is typically 20 to 30% too narrow, by our tests."], "structure": {"cell": {"a": 9.642, "b": 8.989, "c": 5.307, "beta": 97.73}, "sites": [["Mg", "4e", 0, 0.0862, 0.25], ["Zn", "8f", 0.1866, 0.4026, 0.2977], ["Te", "4e", 0, 0.7377, 0.25], ["O", "8f", 0.1047, 0.2463, 0.0799], ["O", "8f", 0.1086, 0.0973, 0.6258], ["O", "8f", 0.1258, 0.406, 0.6387]], "relaxed_in": "r²SCAN", "starting_structure": "a guess, made by putting other elements into another crystal's structure, and relaxing or resizing it with learned potentials"}, "ground_state": {"method": "r²SCAN", "program": "dft", "energy_above_hull_meV_per_atom": 0, "magnetic_order": "none"}, "notes_on_the_results": {"notes": ["No barrier is given for interstitial Mg, since DFT didn't settle the saddle in 10 steps from the learned potential's structure. The search ran in the learned potential PET-MAD, in a supercell of 60 atoms that repeats every 8.9 Å, with the crystal's lattice held. The interstitial is made by adding Mg²⁺, against a uniform background charge. As the potential relaxes it in this supercell, without DFT, the interstitial can rest in several forms. The lowest turned up only along one of the paths, and is at (0.26, 0.40, 0.03), with 6 O at 1.98 to 2.26 Å and 2 Zn at 2.55 to 2.67 Å (1 atom of Zn has moved 1.3 Å). Form A, which is 0.07 eV higher, is at (0.04, 0.42, 0.29), with 5 O at 1.95 to 2.11 Å, 1 more O at 2.43 Å and 2 Zn at 2.55 to 2.71 Å (1 atom of Zn has moved 1.7 Å). Form B, which is 0.30 eV higher, is at (0.27, 0.62, 0.46), with 5 O at 1.91 to 2.10 Å and 2 Zn at 2.48 to 2.52 Å. Form C, which is 0.32 eV higher, is a pair of Mg atoms 2.96 Å apart that share one Mg site. In r²SCAN, the form that turned up along a path is the lowest, and form A is 0.08 eV higher, form B is 0.28 eV higher and form C is 0.33 eV higher. Energies are counted from the interstitial's lowest form, and the potential's values, in the same supercell, are in brackets. Those values, all of the potential's other figures below and the lengths of the hops come from structures that the potential relaxed and DFT didn't. The interstitial's hops calculated in r²SCAN are one from form A to form A, of 0.89 Å along [101], with its saddle at 0.57 eV (0.53); one from form A to form C, in which 2 atoms move, but not in step, by 3.39 and 1.49 Å, at 0.99 eV (1.03); one from form A to form B, of 3.93 Å, at 1.12 eV (1.22); one from form A to form B, of 3.98 Å, at 2.78 eV (1.07). DFT's steps broke off before they had settled the saddle at 2.78 eV, so that energy is only the last step's, and is no result. The potential's own energies, on structures that it relaxed and DFT didn't, give 1.03 eV in this supercell. Taken as they stand, DFT's give a path along a at 0.99 eV. That figure comes from a run that broke down, so it is no result. The potential's own figures are also in doubt, since the interstitial's forms shift against each other by 0.35 eV between supercells of 60 and 300 atoms. Within one search, any second potential only recalculates the energies, with no atom moved, and its figures aren't given here."]}, "run_times": {"this_calculation": ["The learned potential PET-MAD, relaxations and nudged elastic bands for an interstitial's hops, then single points of the smaller cell in PET-OMat (61 atoms, at least 16 paths, minima and saddles relaxed again with 301 atoms): 1.8 h on 16 vCPUs (AMD EPYC).", "The learned potential PET-MAD, finite-difference Hessian to precondition DFT's steps, 8 runs (61 atoms): 45 to 66 s each on 4 vCPUs, summing to 7.2 min.", "r²SCAN single point, 38 runs (61 atoms, 1 k-point, charged cell): 9 to 20 s each on 4 vCPUs, summing to 7.6 min.", "Together these used 29 vCPU-hours."]}}